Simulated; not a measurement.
{"title": "S (adatom) + Si (top layer) → S (top layer) + Si (adatom), on Si(001)-2×1, strained by −3.0% in its plane", "sort": "incorporation of an adatom", "process": "epitaxy on Si from the vapour, or its doping, pretreatment or contamination", "equation": "S (adatom) + Si (top layer) → S (top layer) + Si (adatom)", "surface": "Si(001)-2×1, strained by −3.0% in its plane: rows of dimers, eight to a cell. It is clean.", "series": [{"series": "incorporation of an adatom, as the dopant changes (crystal: Si; face: (001)-2×1; cover: none; strain: strained by −3.0% in its plane)", "what_changes": "the dopant", "here": "S"}, {"series": "incorporation of an adatom, as the strain changes (dopant: S; crystal: Si; face: (001)-2×1; cover: none)", "what_changes": "the strain", "here": "strained by −3.0% in its plane"}], "method": {"slab": "The slab has 7 atomic layers, and was built, before its strain, at the bulk's r²SCAN+rVV10 lattice constants. Its lowest two layers are held, as is the underside's ending of H. The top's reconstruction and cover were chosen, and weren't tested against others. For this record DFT relaxed all but the 64 held atoms of the slab's 145 (Si₁₁₂H₃₂S), in a periodic cell of 14.91 by 14.91 Å at 90° (2.22 nm²) that is 25 Å high.", "dft": "Plane-wave PAW DFT in our DFT code, with a cutoff of 510 eV (around which the plane waves fade out), the single k-point (0.25, 0.25), Gaussian smearing of 0.02 eV and a dipole correction. Structures were converged on r²SCAN+rVV10's own forces, to 0.03 eV/Å unless a doubt says otherwise, by our optimiser, in which a learned potential only chooses the next point. Each energy is then a single point with a search for lower electronic states, magnetic ones included. The values in HSE06-D3(BJ), rev-vdW-DF2 and RPBE are such single points on r²SCAN+rVV10's structures, and not those methods' own minima or saddles. RPBE has no dispersion term, so can put a state that dispersion binds, as it does a large adsorbed molecule, far too high.", "search": "Where a state's sites or forms were searched, that was done with the potential PET-MAD (PET-MAD-S 1.6, learned from r²SCAN without spin), with D3(BJ) added. DFT relaxed the lowest few, and its lowest is given, passing over any that were seen to have split or swapped atoms. A lower form may exist."}, "known_errors": ["This sort of energy hasn't been checked against measurements.", "On our structures, mostly of non-metals, VASP's single points repeated 133 of r²SCAN+rVV10's barriers to 0.008 eV on average (1% of their mean size), and 159 reaction energies to 0.012 eV (1%). A finer k-mesh moved such values by under 0.01 eV on average (under 1%), and by 0.17 eV at most.", "Energies are electronic ones, extrapolated to no smearing, with no zero-point, thermal or entropy terms and no spin–orbit coupling. They hold for this slab and coverage, and the slab's size wasn't varied for this case."], "values": [{"quantity": "incorporation energy", "definition": "The change in energy as an adatom of S and one Si atom of the top layer swap roles, which is negative where that is favoured. Each adatom is in the lowest place that was found near the site, other than those in which it enters the lattice, which can be lower. No path between the two was calculated.", "eV": {"r²SCAN+rVV10": 0.21, "HSE06-D3(BJ)": 0.23, "rev-vdW-DF2": 0.08, "RPBE": 0.22}, "agreement": "The slab's 3 methods with dispersion agree on the sign, and span 0.15 eV, or 71% of r²SCAN+rVV10's value. RPBE, without dispersion, has the same sign as r²SCAN+rVV10."}], "notes": ["HSE06-D3(BJ)'s values are less sure, since the program warned of the state “S as an adatom” and the state “S in the top layer, and the Si atom that it displaced as an adatom nearby” (dispersion reference change)."], "states": {"about": "All of these are r²SCAN+rVV10's, unless a key names another method. An atom's number is its place in the cell, and a bonded neighbour is any atom within about 1.3 times the sum of the covalent radii, which at a saddle can be a mere contact. Bader's charges are left out where their basins were doubtful, and on a slab with covalent bonds between like atoms, where their signs can mislead. Löwdin's are on another scale, and are too positive by the electrons that their orbitals miss, as their mean shows. A slab's gap and edges are those of the whole thin slab at its k-points, surface states and underside included, so they aren't the material's own. Those points omit Γ, so they can overstate even the slab's gap, and serve only to compare states. The dipole is the whole cell's, and is positive where its positive end is on top.", "each": [{"state": "S as an adatom", "formula": "Si₁₁₂H₃₂S", "forms_relaxed_by_dft": 7, "bonded_neighbours_Å": {"S145": "Si12 2.15, Si11 2.18", "Si11": "S145 2.18, Si12 2.32, Si27 2.32, Si23 2.32"}, "loewdin_charges_e": {"S145": -0.21, "Si11": 0.23, "mean of all atoms": 0.04}, "gap_eV": {"r²SCAN+rVV10": 0.87, "HSE06-D3(BJ)": 1.27}, "band_edges_from_the_vacuum_eV": {"r²SCAN+rVV10": {"highest_filled": -5.45, "lowest_empty": -4.58}, "HSE06-D3(BJ)": {"highest_filled": -5.63, "lowest_empty": -4.37}}, "dipole_e_Å": -0.31, "positions_Å": "Si11 8.07 7.46 15.01; Si12 10.39 7.46 15.03; Si23 7.54 5.45 13.99; Si27 7.54 9.47 13.99; S145 9.26 7.46 16.85"}, {"state": "S in the top layer, and the Si atom that it displaced as an adatom nearby", "formula": "Si₁₁₂H₃₂S", "forms_relaxed_by_dft": 8, "bonded_neighbours_Å": {"Si145": "Si12 2.32, Si8 2.35, Si24 2.41", "S11": "Si27 2.28, Si23 2.30, Si12 2.33"}, "loewdin_charges_e": {"Si145": 0.01, "S11": -0.12, "mean of all atoms": 0.04}, "gap_eV": {"r²SCAN+rVV10": 0.86, "HSE06-D3(BJ)": 1.25}, "band_edges_from_the_vacuum_eV": {"r²SCAN+rVV10": {"highest_filled": -5.39, "lowest_empty": -4.53}, "HSE06-D3(BJ)": {"highest_filled": -5.56, "lowest_empty": -4.31}}, "dipole_e_Å": -0.3, "positions_Å": "Si8 10.24 3.89 15.18; S11 7.98 7.46 15.07; Si12 10.31 7.33 15.16; Si23 7.56 5.51 13.91; Si24 11.15 5.61 13.73; Si27 7.59 9.38 13.90; Si145 11.54 5.61 16.11"}]}, "run_times": ["relaxations with the learned potential PET-MAD and D3(BJ), 2 runs (145 atoms): 329 to 412 s each on 8 vCPUs (AMD EPYC, Intel Xeon).", "r²SCAN+rVV10 relaxation in our DFT code, with the learned potential PET-MAD choosing the steps, 15 runs (145 atoms): 57 to 144 s each on 16 vCPUs (AMD EPYC, Intel Xeon).", "r²SCAN+rVV10 single point in our DFT code, with a search for lower electronic states, 15 runs (145 atoms): 130 to 364 s each on 16 vCPUs (AMD EPYC, Intel Xeon).", "rev-vdW-DF2 single point in our DFT code, with a search for lower electronic states, 2 runs (145 atoms): 85 to 87 s each on 16 vCPUs (AMD EPYC, Intel Xeon).", "RPBE single point in our DFT code, with a search for lower electronic states, 2 runs (145 atoms): 49 to 51 s each on 16 vCPUs (AMD EPYC).", "HSE06-D3(BJ) single point in our DFT code, with a search for lower electronic states (145 atoms): 722 s on 16 vCPUs (Intel Xeon).", "HSE06-D3(BJ) single point in our DFT code, with a search for lower electronic states (145 atoms): 25 s on one H100."]}